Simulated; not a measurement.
{"material": "R-3m BaTiF₆(11-20) on Fm-3m LiBr(110)", "family": "junctions of semiconductors and insulators", "design": {"substrate": "LiBr", "film": "BaTiF6", "fit": 1}, "method": "One abrupt interface between two stoichiometric slabs in vacuum, at 0 K, with the film strained to the substrate. Indices are on the axes of each space group's standard setting. Each crystal was relaxed beforehand in r²SCAN+rVV10 in VASP. The learned potential PET-MAD ranked its faces and endings, and with D3 chose the arrangement, and but for magnetic metals and some other magnets set the film's thinning and inner displacements and each slab's far face, which DFT holds as they are. r²SCAN+rVV10 in our DFT code (PAW, 480 eV, dipole correction) relaxed up to 6 Å on each side of the interface, and the same atoms of each slab alone, for up to three pairs of endings. The values are those of the pair with the highest work of separation less the cost of its two cuts, which is the potential's less what the bare slabs gain in DFT. Band edges are those of the unstrained bulk crystals in HSE06, plus any spin–orbit shift from r²SCAN in VASP, lined up by the atoms' potentials in each slab's middle, and followed to the interface along any field there.", "check_against_measurements": {"summary": "The valence offsets were compared with published measurements on 103 pairs, whatever face was measured, and the conduction offsets on 40, many of them derived from measured gaps. They were 0.91 and 0.93 eV off (root mean square). Half of the valence offsets were within 0.38 eV, but 19 missed by over 1 eV, and the worst by 3.9 eV. Sorted afterwards, those with a face that is said to be made neutral by a partly filled plane, or with a warning of a field, did no better than predicting no change, and those with a gap of over 6 eV were about 1.2 eV off. The work and the dipole are unchecked. About a fifth of the library was added after this comparison: most of its magnets, ordered alloys and semimetals, every crystal of over 24 atoms, and those with Pr, Nd or a noble gas.", "properties": {"valence offset": {"bar": "missed, with a mean error in a change of 0.92 eV, against a bar of 0.35 and 1.76 for predicting no change", "least_change_taken_as_resolved": "0.95 eV"}, "conduction offset": {"bar": "missed, with a mean error in a change of 0.70 eV, against a bar of 0.35 and 1.42 for predicting no change", "least_change_taken_as_resolved": "0.95 eV"}}}, "known_limit": "Our DFT code often warns that a k-mesh, which is shifted off Γ, lacks the crystal's symmetry. For 107 bulk crystals with that warning, the HSE06 gaps were within 0.1 eV of VASP's. Its effect on the slabs is untested.", "warnings": ["Nothing tests how far the two crystals would react in time, or whether this interface could be grown. Other faces, endings or oxygen contents can give very different values."], "caution": "Some of these results are doubtful; see the notes after them.", "substrate": {"formula": "LiBr", "space_group": "Fm-3m", "lattice_lengths_A": [5.442, 5.442, 5.442], "face": "(110)", "cells_in_the_ending": 1, "outer_planes_before_relaxing": "LiBr, LiBr at 1.9 Å", "on_the_relaxed_bare_face": "each element's outermost atom lies at a depth of 0.0 Å for Br and 0.4 Å for Li", "hse06_gap_eV": 6.13, "r2scan_rvv10_gap_without_spin_orbit_coupling_eV": 5.91, "spin_orbit_coupling_included": true, "bare_ionisation_energy_eV": 7.28, "bare_electron_affinity_eV": 1.15}, "film": {"formula": "BaTiF6", "space_group": "R-3m", "lattice_lengths_A": [7.346, 7.346, 7.177], "face": "(11-20)", "cells_in_the_ending": 1, "outer_planes_before_relaxing": "F₂, BaTiF₂ at 1.3 Å, F₂ at 2.6 Å", "on_the_relaxed_bare_face": "each element's outermost atom lies at a depth of 0.0 Å for F, 1.2 Å for Ti and 1.4 Å for Ba", "note": "The lattice lengths are the unstrained crystal's, and the bare levels the strained film's.", "hse06_gap_eV": 6.64, "r2scan_rvv10_gap_without_spin_orbit_coupling_eV": 4.98, "spin_orbit_coupling_included": true, "bare_ionisation_energy_eV": 10.65, "bare_electron_affinity_eV": 4.02}, "fit": "4 cells of BaTiF₆(11-20) on 6 of LiBr(110), with [1-10-4] along [001], in 125.6 Å² and 280 atoms; the film is strained by +4.0% and −0.8% in the plane and −0.7% along its normal", "values": {"valence_offset_eV": -4.05, "conduction_offset_eV": -3.54, "work_of_separation_J_per_m2": 0.3, "shortest_distance_across_A": 1.9, "interface_dipole_eV": -0.67, "alignment": "staggered (type II), with the lower conduction edge in BaTiF₆ and the higher valence edge in LiBr"}, "standard_errors": {}, "definitions": {"valence_offset_eV": "The film's valence edge less the substrate's.", "conduction_offset_eV": "The film's conduction edge less the substrate's.", "work_of_separation_J_per_m2": "The energy to part the interface into two relaxed slabs, with the film still strained.", "shortest_distance_across_A": "The shortest distance between an atom of the substrate and one of the film.", "interface_dipole_eV": "How far joining raises the film's levels against the substrate's, from where a common vacuum level puts them."}, "search": ["the learned potential PET-MAD, with D3's dispersion, relaxed 32 placings, and has a work of separation of 0.34 J/m² for this one", "LiBr ends, before relaxing and in one cell of its face, in LiBr, LiBr at 1.9 Å", "BaTiF₆ ends, before relaxing and in one cell of its face, in F₂, BaTiF₂ at 1.3 Å, F₂ at 2.6 Å"], "other_endings": [], "bonding": "shortest distance across 1.90 Å (F–Li, the film's atom first); contacts within 1.17 times their covalent radii and 0.7 Å of both atoms' shortest: F–Li 4.0 per nm² at 1.90–1.99 Å, Ba–Br 2.4 per nm² at 3.24–3.65 Å", "structure": {"cell_A": [[0.0, 10.883, 0.0], [-11.543, -5.442, 0.0], [0.0, 0.0, 50.4]], "symbols": "Li Br Li Br Li Br Li Br Li Br Li Br Li Br Li Br Li Br Li Br Li Br Li Br Li Br Li Br Li Br Li Br Li Br Li Br Li Br Li Br Li Br Li Br Li Br Li Br Li Br Li Br Li Br Li Br Li Br Li Br Li Br Li Br Li Br Li Br Li Br Li Br Li Br Li Br Li Br Li Br Li Br Li Br Li Br Li Br Li Br Li Br Li Br Li Br Li Br Li Br Li Br Li Br Li Br Li Br Li Br Li Br Li Br Li Br Li Br Li Br F F Ba Ti F F F F F F Ba Ti F F F F F F Ba Ti F F F F F F Ba Ti F F F F F F Ba Ti F F F F F F Ba Ti F F F F F F Ba Ti F F F F F F Ba Ti F F F F F F Ba Ti F F F F F F Ba Ti F F F F F F Ba Ti F F F F F F Ba Ti F F F F F F Ba Ti F F F F F F Ba Ti F F F F F F Ba Ti F F F F F F Ba Ti F F F F F F Ba Ti F F F F F F Ba Ti F F F F F F Ba Ti F F F F F F Ba Ti F F F F", "substrate_atoms": 120, "positions_from_the_learned_potential_A": [[-5.77, 2.72, 7.2], [-5.76, -0.01, 6.83], [-7.68, 0.01, 8.6], [-7.69, 2.72, 8.83], [-5.77, 2.72, 10.8], [-5.77, -0.0, 10.71], [-7.7, 0.0, 12.62], [-7.7, 2.72, 12.62], [-5.77, 2.72, 14.55], [-5.77, 0.0, 14.55], [-7.7, 0.0, 16.47], [-7.7, 2.72, 16.47], [-5.77, 2.72, 18.4], [-5.77, 0.0, 18.4], [-7.68, 0.02, 20.32], [-7.7, 2.74, 20.21], [-5.64, 2.74, 22.37], [-5.86, -0.02, 22.2], [-7.08, 0.72, 25.12], [-7.64, 2.87, 23.91], [-5.77, 8.16, 7.2], [-5.76, 5.44, 6.83], [-7.68, 5.45, 8.6], [-7.69, -2.72, 8.83], [-5.77, -2.72, 10.8], [-5.77, 5.44, 10.71], [-7.7, 5.44, 12.62], [-7.7, -2.72, 12.62], [-5.77, 8.16, 14.55], [-5.77, 5.44, 14.55], [-7.7, 5.44, 16.47], [-7.7, -2.72, 16.47], [-5.77, 8.16, 18.4], [-5.77, 5.44, 18.4], [-7.62, 5.43, 20.33], [-7.7, -2.75, 20.34], [-5.97, -2.77, 22.55], [-5.72, 5.46, 22.16], [-7.68, 5.38, 23.63], [-7.83, -3.12, 24.43], [-1.92, 2.72, 7.2], [-1.92, -0.01, 6.83], [-3.84, 0.01, 8.6], [-3.84, 2.72, 8.83], [-1.92, 2.72, 10.8], [-1.92, -0.0, 10.71], [-3.85, 0.0, 12.62], [-3.85, 2.72, 12.62], [-1.92, 2.72, 14.55], [-1.92, 0.0, 14.55], [-3.85, 0.0, 16.47], [-3.85, 2.72, 16.47], [-1.92, 2.72, 18.4], [-1.92, 0.0, 18.4], [-3.91, -0.03, 20.34], [-3.84, 2.68, 20.35], [-2.0, 2.74, 22.41], [-1.8, 0.02, 22.27], [-3.87, -0.09, 23.68], [-3.88, 2.25, 24.47], [-1.92, 8.16, 7.2], [-1.92, 5.44, 6.83], [-3.84, 5.45, 8.6], [-3.84, 8.17, 8.83], [-1.92, 8.16, 10.8], [-1.92, 5.44, 10.71], [-3.85, 5.44, 12.62], [-3.85, 8.16, 12.62], [-1.92, 8.16, 14.55], [-1.92, 5.44, 14.55], [-3.85, 5.44, 16.47], [-3.85, 8.16, 16.47], [-1.92, 8.16, 18.4], [-1.92, 5.44, 18.4], [-3.87, 5.52, 20.33], [-3.82, 8.2, 20.22], [-1.96, 8.22, 22.25], [-2.03, 5.44, 22.22], [-2.62, 6.37, 24.75], [-3.88, 8.36, 23.96], [-9.62, -2.72, 7.2], [-9.61, 5.44, 6.83], [-11.53, -5.43, 8.6], [-11.54, -2.72, 8.83], [-9.62, -2.72, 10.8], [-9.62, 5.44, 10.71], [0.0, 0.0, 12.62], [0.0, 2.72, 12.62], [-9.62, -2.72, 14.55], [-9.62, 5.44, 14.55], [0.0, 0.0, 16.47], [0.0, 2.72, 16.47], [-9.62, -2.72, 18.4], [-9.62, 5.44, 18.4], [-0.01, 0.05, 20.27], [-0.01, 2.73, 20.23], [-9.5, -2.69, 22.38], [-9.73, 5.39, 22.21], [-11.4, -5.01, 24.18], [-11.51, -2.51, 23.93], [-9.62, 2.72, 7.2], [-9.61, -0.01, 6.83], [-11.53, 0.01, 8.6], [-11.54, 2.72, 8.83], [-9.62, 2.72, 10.8], [-9.62, -0.0, 10.71], [0.0, 5.44, 12.62], [0.0, 8.16, 12.62], [-9.62, 2.72, 14.55], [-9.62, -0.0, 14.55], [0.0, 5.44, 16.47], [0.0, 8.16, 16.47], [-9.62, 2.72, 18.4], [-9.62, -0.0, 18.4], [-11.52, -0.04, 20.32], [-0.01, 8.14, 20.34], [-9.5, 2.66, 22.18], [-9.55, 0.03, 22.16], [-11.51, -0.03, 23.59], [-0.23, 7.76, 24.51], [-2.66, 6.73, 43.57], [-2.59, 3.93, 43.56], [-9.85, -0.79, 42.18], [-2.63, 5.33, 42.38], [-4.5, 5.07, 42.38], [-0.76, 5.59, 42.37], [-2.47, 4.01, 41.01], [-2.79, 6.65, 41.02], [-5.76, 5.31, 39.9], [-11.04, -0.09, 39.89], [-1.19, 3.29, 38.62], [-11.29, 1.25, 38.62], [-1.55, 6.23, 38.62], [-3.72, 4.42, 38.61], [-11.08, -0.1, 37.32], [-5.73, 5.32, 37.32], [-2.84, 6.68, 36.26], [-2.42, 3.98, 36.26], [-9.85, -0.8, 34.97], [-2.63, 5.33, 34.97], [-4.43, 4.87, 34.97], [-0.83, 5.78, 34.97], [-2.42, 3.98, 33.67], [-2.84, 6.68, 33.68], [-5.73, 5.32, 32.61], [-11.07, -0.1, 32.61], [-1.22, 3.27, 31.36], [-11.32, 1.24, 31.35], [-1.59, 6.26, 31.35], [-3.72, 4.33, 31.21], [-11.14, -0.13, 30.04], [-5.79, 5.32, 30.04], [-2.92, 6.56, 29.0], [-2.37, 3.88, 28.54], [-4.09, 1.88, 27.75], [-2.66, 5.43, 27.53], [-4.47, 4.94, 27.44], [-0.82, 5.85, 27.61], [-2.4, 4.75, 25.84], [-2.87, 7.04, 26.55], [-8.43, 4.01, 43.57], [-8.36, 1.21, 43.56], [-4.07, 1.93, 42.18], [-8.4, 2.61, 42.38], [-10.27, 2.34, 42.38], [-6.53, 2.87, 42.37], [-8.24, 1.28, 41.01], [-8.57, 3.93, 41.02], [-11.53, 2.59, 39.9], [-5.26, 2.63, 39.89], [-6.96, 0.57, 38.62], [-5.52, 3.97, 38.62], [-7.32, 3.51, 38.62], [-9.49, 1.7, 38.61], [-5.31, 2.62, 37.32], [-11.5, 2.6, 37.32], [-8.61, 3.96, 36.26], [-8.19, 1.26, 36.26], [-4.07, 1.93, 34.97], [-8.4, 2.61, 34.97], [-10.21, 2.15, 34.97], [-6.6, 3.06, 34.97], [-8.2, 1.26, 33.67], [-8.62, 3.96, 33.68], [-11.5, 2.6, 32.61], [-5.3, 2.62, 32.61], [-6.98, 0.56, 31.3], [-5.55, 3.96, 31.34], [-7.35, 3.55, 31.39], [-9.51, 1.64, 31.27], [-5.41, 2.64, 30.0], [-0.03, 8.02, 30.05], [-8.39, 3.8, 29.01], [-8.23, 1.22, 28.9], [-9.91, -0.81, 27.79], [-8.42, 2.58, 27.6], [-10.25, 2.31, 27.63], [-6.58, 2.67, 27.31], [-8.45, 1.07, 26.37], [-8.57, 4.11, 26.57], [-5.54, -0.07, 43.57], [-5.48, 8.01, 43.56], [-1.19, 8.73, 42.18], [-5.52, -1.47, 42.38], [-7.39, -1.74, 42.38], [-3.65, -1.21, 42.37], [-5.36, 8.09, 41.01], [-5.68, -0.15, 41.02], [-8.65, -1.49, 39.9], [-2.38, 9.43, 39.89], [-4.07, 7.37, 38.62], [-2.63, -0.11, 38.62], [-4.43, -0.57, 38.62], [-6.6, -2.38, 38.61], [-2.42, 9.42, 37.32], [-8.62, -1.48, 37.32], [-5.73, -0.12, 36.26], [-5.3, 8.06, 36.26], [-1.19, 8.73, 34.97], [-5.52, -1.47, 34.97], [-7.32, -1.93, 34.97], [-3.72, -1.02, 34.97], [-5.31, 8.06, 33.67], [-5.73, -0.12, 33.68], [-8.61, -1.48, 32.61], [-2.42, 9.42, 32.61], [-4.1, 7.37, 31.34], [-2.65, -0.12, 31.34], [-4.47, -0.52, 31.31], [-6.63, -2.44, 31.28], [-2.49, 9.45, 30.0], [-8.7, -1.5, 30.06], [-5.7, -0.06, 28.8], [-5.28, 8.22, 28.99], [-7.05, 6.08, 27.77], [-5.56, -1.49, 27.55], [-7.41, -1.78, 27.67], [-3.75, -1.05, 27.37], [-5.49, 7.88, 26.53], [-5.86, -0.22, 26.17], [-11.31, -2.8, 43.57], [-11.25, 5.29, 43.56], [-6.96, 6.01, 42.18], [-11.29, -4.19, 42.38], [-1.61, 0.98, 42.38], [-9.42, -3.93, 42.37], [-11.13, 5.37, 41.01], [-11.45, -2.87, 41.02], [-2.88, 1.23, 39.9], [-8.15, 6.71, 39.89], [-9.85, 4.65, 38.62], [-8.4, -2.83, 38.62], [-10.21, -3.3, 38.62], [-0.83, 0.34, 38.61], [-8.2, 6.7, 37.32], [-2.84, 1.24, 37.32], [-11.5, -2.84, 36.26], [-11.07, 5.34, 36.26], [-6.96, 6.01, 34.97], [-11.29, -4.2, 34.97], [-1.55, 0.79, 34.97], [-9.49, -3.74, 34.97], [-11.08, 5.34, 33.67], [-11.5, -2.84, 33.68], [-2.84, 1.24, 32.61], [-8.19, 6.7, 32.61], [-9.87, 4.62, 31.31], [-8.44, -2.84, 31.36], [-10.24, -3.27, 31.42], [-0.83, 0.25, 31.23], [-8.29, 6.7, 30.02], [-2.89, 1.27, 30.08], [-11.51, -3.15, 29.19], [-10.95, 5.19, 28.67], [-1.2, 8.76, 27.69], [-11.36, -4.16, 27.63], [-1.62, 0.74, 27.67], [-9.54, -3.73, 27.49], [-11.3, -5.2, 26.04], [-0.19, 2.88, 26.82]], "relaxed_positions_A": [[-5.77, 2.72, 7.2], [-5.76, -0.01, 6.83], [-7.68, 0.01, 8.6], [-7.69, 2.72, 8.83], [-5.77, 2.72, 10.8], [-5.77, -0.0, 10.71], [-7.7, 0.0, 12.62], [-7.7, 2.72, 12.62], [-5.77, 2.72, 14.55], [-5.77, 0.0, 14.55], [-7.7, 0.0, 16.47], [-7.7, 2.72, 16.47], [-5.77, 2.72, 18.4], [-5.77, 0.0, 18.4], [-7.68, -0.0, 20.3], [-7.68, 2.73, 20.24], [-5.7, 2.74, 22.32], [-5.88, -0.03, 22.27], [-7.03, 0.7, 25.03], [-7.62, 2.9, 23.98], [-5.77, 8.16, 7.2], [-5.76, 5.44, 6.83], [-7.68, 5.45, 8.6], [-7.69, -2.72, 8.83], [-5.77, -2.72, 10.8], [-5.77, 5.44, 10.71], [-7.7, 5.44, 12.62], [-7.7, -2.72, 12.62], [-5.77, 8.16, 14.55], [-5.77, 5.44, 14.55], [-7.7, 5.44, 16.47], [-7.7, -2.72, 16.47], [-5.77, 8.16, 18.4], [-5.77, 5.44, 18.4], [-7.62, 5.44, 20.28], [-7.7, -2.75, 20.38], [-5.92, -2.79, 22.53], [-5.71, 5.46, 22.15], [-7.67, 5.37, 23.62], [-7.8, -3.19, 24.5], [-1.92, 2.72, 7.2], [-1.92, -0.01, 6.83], [-3.84, 0.01, 8.6], [-3.84, 2.72, 8.83], [-1.92, 2.72, 10.8], [-1.92, -0.0, 10.71], [-3.85, 0.0, 12.62], [-3.85, 2.72, 12.62], [-1.92, 2.72, 14.55], [-1.92, 0.0, 14.55], [-3.85, 0.0, 16.47], [-3.85, 2.72, 16.47], [-1.92, 2.72, 18.4], [-1.92, 0.0, 18.4], [-3.9, -0.02, 20.29], [-3.83, 2.67, 20.4], [-1.95, 2.74, 22.36], [-1.78, 0.0, 22.3], [-3.85, -0.08, 23.69], [-3.87, 2.25, 24.51], [-1.92, 8.16, 7.2], [-1.92, 5.44, 6.83], [-3.84, 5.45, 8.6], [-3.84, 8.17, 8.83], [-1.92, 8.16, 10.8], [-1.92, 5.44, 10.71], [-3.85, 5.44, 12.62], [-3.85, 8.16, 12.62], [-1.92, 8.16, 14.55], [-1.92, 5.44, 14.55], [-3.85, 5.44, 16.47], [-3.85, 8.16, 16.47], [-1.92, 8.16, 18.4], [-1.92, 5.44, 18.4], [-3.87, 5.49, 20.29], [-3.84, 8.2, 20.25], [-2.04, 8.2, 22.16], [-2.03, 5.46, 22.26], [-2.56, 6.38, 24.8], [-3.84, 8.37, 24.01], [-9.62, -2.72, 7.2], [-9.61, 5.44, 6.83], [-11.53, -5.43, 8.6], [-11.54, -2.72, 8.83], [-9.62, -2.72, 10.8], [-9.62, 5.44, 10.71], [0.0, 0.0, 12.62], [0.0, 2.72, 12.62], [-9.62, -2.72, 14.55], [-9.62, 5.44, 14.55], [0.0, 0.0, 16.47], [0.0, 2.72, 16.47], [-9.62, -2.72, 18.4], [-9.62, 5.44, 18.4], [-0.0, 0.03, 20.25], [-0.01, 2.74, 20.27], [-9.54, -2.7, 22.34], [-9.72, 5.37, 22.23], [-11.39, -5.03, 24.17], [-11.5, -2.52, 23.98], [-9.62, 2.72, 7.2], [-9.61, -0.01, 6.83], [-11.53, 0.01, 8.6], [-11.54, 2.72, 8.83], [-9.62, 2.72, 10.8], [-9.62, -0.0, 10.71], [0.0, 5.44, 12.62], [0.0, 8.16, 12.62], [-9.62, 2.72, 14.55], [-9.62, 0.0, 14.55], [0.0, 5.44, 16.47], [0.0, 8.16, 16.47], [-9.62, 2.72, 18.4], [-9.62, 0.0, 18.4], [-11.51, -0.02, 20.29], [-0.0, 8.14, 20.38], [-9.47, 2.66, 22.18], [-9.53, 0.03, 22.19], [-11.49, -0.07, 23.59], [-0.15, 7.61, 24.69], [-2.67, 6.73, 43.56], [-2.61, 3.93, 43.56], [-9.86, -0.79, 42.17], [-2.64, 5.33, 42.37], [-4.52, 5.07, 42.37], [-0.78, 5.59, 42.37], [-2.49, 4.01, 41.0], [-2.81, 6.66, 41.01], [-5.78, 5.32, 39.89], [-11.05, -0.09, 39.89], [-1.2, 3.29, 38.61], [-11.3, 1.25, 38.61], [-1.56, 6.23, 38.61], [-3.73, 4.43, 38.6], [-11.1, -0.1, 37.31], [-5.74, 5.32, 37.31], [-2.85, 6.69, 36.25], [-2.43, 3.98, 36.25], [-9.86, -0.79, 34.96], [-2.65, 5.33, 34.96], [-4.45, 4.87, 34.96], [-0.84, 5.79, 34.96], [-2.44, 3.98, 33.67], [-2.86, 6.68, 33.67], [-5.74, 5.33, 32.61], [-11.09, -0.1, 32.6], [-1.24, 3.29, 31.32], [-11.33, 1.25, 31.33], [-1.6, 6.26, 31.35], [-3.74, 4.35, 31.23], [-11.13, -0.13, 30.05], [-5.83, 5.32, 30.03], [-2.97, 6.55, 29.06], [-2.41, 3.86, 28.62], [-4.11, 1.87, 27.72], [-2.69, 5.42, 27.6], [-4.5, 4.93, 27.5], [-0.86, 5.84, 27.74], [-2.4, 4.74, 25.92], [-2.88, 7.03, 26.63], [-8.44, 4.01, 43.56], [-8.38, 1.21, 43.56], [-4.09, 1.93, 42.17], [-8.42, 2.61, 42.37], [-10.29, 2.35, 42.37], [-6.55, 2.87, 42.37], [-8.26, 1.29, 41.0], [-8.58, 3.94, 41.01], [-11.55, 2.59, 39.89], [-5.28, 2.63, 39.89], [-6.98, 0.57, 38.61], [-5.53, 3.97, 38.61], [-7.33, 3.51, 38.61], [-9.5, 1.71, 38.6], [-5.33, 2.62, 37.31], [-11.52, 2.6, 37.31], [-8.63, 3.97, 36.25], [-8.2, 1.26, 36.25], [-4.09, 1.93, 34.96], [-8.42, 2.61, 34.96], [-10.22, 2.15, 34.96], [-6.62, 3.07, 34.96], [-8.21, 1.26, 33.67], [-8.63, 3.96, 33.67], [-11.51, 2.6, 32.61], [-5.32, 2.62, 32.6], [-6.99, 0.56, 31.26], [-5.57, 3.97, 31.32], [-7.37, 3.55, 31.4], [-9.52, 1.66, 31.28], [-5.41, 2.63, 30.01], [-0.05, 8.03, 30.05], [-8.43, 3.81, 29.05], [-8.21, 1.22, 28.93], [-9.92, -0.74, 27.74], [-8.43, 2.59, 27.62], [-10.25, 2.23, 27.71], [-6.59, 2.79, 27.39], [-8.38, 1.09, 26.4], [-8.68, 4.11, 26.61], [-5.56, -0.07, 43.56], [-5.49, 8.01, 43.56], [-1.2, 8.74, 42.17], [-5.53, -1.47, 42.37], [-7.4, -1.73, 42.37], [-3.66, -1.21, 42.37], [-5.37, 8.09, 41.0], [-5.7, -0.14, 41.01], [-8.66, -1.49, 39.89], [-2.39, 9.43, 39.89], [-4.09, 7.37, 38.61], [-2.65, -0.11, 38.61], [-4.45, -0.57, 38.61], [-6.62, -2.37, 38.6], [-2.44, 9.42, 37.31], [-8.63, -1.48, 37.31], [-5.74, -0.12, 36.25], [-5.32, 8.06, 36.25], [-1.2, 8.73, 34.96], [-5.53, -1.47, 34.96], [-7.33, -1.93, 34.96], [-3.73, -1.01, 34.96], [-5.33, 8.06, 33.67], [-5.74, -0.12, 33.67], [-8.63, -1.48, 32.61], [-2.43, 9.42, 32.6], [-4.12, 7.38, 31.31], [-2.67, -0.11, 31.32], [-4.48, -0.52, 31.32], [-6.64, -2.42, 31.3], [-2.5, 9.44, 30.0], [-8.73, -1.5, 30.05], [-5.71, -0.05, 28.84], [-5.31, 8.24, 29.03], [-7.08, 6.08, 27.69], [-5.56, -1.48, 27.58], [-7.42, -1.77, 27.68], [-3.75, -1.03, 27.44], [-5.46, 7.89, 26.58], [-5.85, -0.19, 26.21], [-11.33, -2.79, 43.56], [-11.26, 5.29, 43.56], [-6.97, 6.01, 42.17], [-11.3, -4.19, 42.37], [-1.63, 0.99, 42.37], [-9.43, -3.93, 42.37], [-11.14, 5.37, 41.0], [-11.47, -2.86, 41.01], [-2.89, 1.23, 39.89], [-8.17, 6.71, 39.89], [-9.86, 4.65, 38.61], [-8.42, -2.83, 38.61], [-10.22, -3.29, 38.61], [-0.84, 0.35, 38.6], [-8.21, 6.7, 37.31], [-2.86, 1.24, 37.31], [-11.51, -2.84, 36.25], [-11.09, 5.34, 36.25], [-6.98, 6.01, 34.96], [-11.3, -4.19, 34.96], [-1.56, 0.79, 34.96], [-9.5, -3.73, 34.96], [-11.1, 5.34, 33.67], [-11.52, -2.84, 33.67], [-2.85, 1.24, 32.61], [-8.2, 6.7, 32.6], [-9.87, 4.64, 31.27], [-8.46, -2.83, 31.34], [-10.25, -3.26, 31.43], [-0.84, 0.25, 31.25], [-8.29, 6.71, 30.01], [-2.91, 1.27, 30.07], [-11.55, -3.2, 29.24], [-10.96, 5.19, 28.69], [-1.19, 8.76, 27.68], [-11.38, -4.15, 27.64], [-1.63, 0.72, 27.69], [-9.57, -3.7, 27.53], [-11.3, -5.19, 26.06], [-0.24, 2.91, 26.9]], "largest_force_eV_per_A": 0.023}, "notes_on_the_results": {"warnings": ["The joined cell has rearranged, moving an atom of Li in LiBr by 1.7 Å, and another search could end elsewhere.", "The crystals have begun to react or mix, and the values include that. These atoms have lost at least half of their shortest bonds to their own crystal, and are bonded to the other: 1 Li of LiBr (from Br to F)."]}, "run_times": ["structure search with the learned potential PET-MAD and D3 (280 atoms): 466 s on 16 vCPUs (Intel Xeon).", "r²SCAN+rVV10 potentials and edges of a bulk crystal in our DFT code, 2 runs (2 to 8 atoms): 5 s each on 16 vCPUs (AMD EPYC).", "HSE06 band edges of a bulk crystal in our DFT code, 2 runs (2 to 8 atoms): 5 to 7 s each on 16 vCPUs (AMD EPYC).", "r²SCAN+rVV10 relaxation of a slab in our DFT code, 3 runs (120 to 280 atoms): 46 to 1,428 s each on 16 vCPUs (Intel Xeon).", "r²SCAN+rVV10 single point of a slab in our DFT code, 3 runs (120 to 280 atoms): 30 to 190 s each on 16 vCPUs (AMD EPYC, Intel Xeon)."]}